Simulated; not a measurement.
{"material": "Pm-3m Ca₃SnO(110) on P6₃/mmc GaSe(0001)", "family": "junctions of semiconductors and insulators", "design": {"substrate": "GaSe P6_3/mmc", "film": "Ca3SnO", "fit": 1}, "method": "One abrupt interface between two stoichiometric slabs in vacuum, at 0 K, with the film strained to the substrate. Indices are on the axes of each space group's standard setting. Each crystal was relaxed beforehand in r²SCAN+rVV10 in VASP. The learned potential PET-MAD ranked its faces and endings, and with D3 chose the arrangement, and but for magnetic metals and some other magnets set the film's thinning and inner displacements and each slab's far face, which DFT holds as they are. r²SCAN+rVV10 in our DFT code (PAW, 480 eV, dipole correction) relaxed up to 6 Å on each side of the interface, and the same atoms of each slab alone, for up to three pairs of endings. The values are those of the pair with the highest work of separation less the cost of its two cuts, which is the potential's less what the bare slabs gain in DFT. Band edges are those of the unstrained bulk crystals in HSE06, plus any spin–orbit shift from r²SCAN in VASP, lined up by the atoms' potentials in each slab's middle, and followed to the interface along any field there.", "check_against_measurements": {"summary": "The valence offsets were compared with published measurements on 103 pairs, whatever face was measured, and the conduction offsets on 40, many of them derived from measured gaps. They were 0.91 and 0.93 eV off (root mean square). Half of the valence offsets were within 0.38 eV, but 19 missed by over 1 eV, and the worst by 3.9 eV. Sorted afterwards, those with a face that is said to be made neutral by a partly filled plane, or with a warning of a field, did no better than predicting no change, and those with a gap of over 6 eV were about 1.2 eV off. The work and the dipole are unchecked. About a fifth of the library was added after this comparison: most of its magnets, ordered alloys and semimetals, every crystal of over 24 atoms, and those with Pr, Nd or a noble gas.", "properties": {"valence offset": {"bar": "missed, with a mean error in a change of 0.92 eV, against a bar of 0.35 and 1.76 for predicting no change", "least_change_taken_as_resolved": "0.95 eV"}, "conduction offset": {"bar": "missed, with a mean error in a change of 0.70 eV, against a bar of 0.35 and 1.42 for predicting no change", "least_change_taken_as_resolved": "0.95 eV"}}}, "warnings": ["Nothing tests how far the two crystals would react in time, or whether this interface could be grown. Other faces, endings or oxygen contents can give very different values."], "caution": "Some of these results are doubtful; see the notes after them.", "substrate": {"formula": "GaSe", "space_group": "P6_3/mmc", "lattice_lengths_A": [3.757, 3.757, 16.024], "face": "(0001)", "cells_in_the_ending": 1, "outer_planes_before_relaxing": "Se, Ga at 1.2 Å", "on_the_relaxed_bare_face": "each element's outermost atom lies at a depth of 0.0 Å for Se and 1.2 Å for Ga", "hse06_gap_eV": 1.79, "r2scan_rvv10_gap_without_spin_orbit_coupling_eV": 1.41, "spin_orbit_coupling_included": true, "bare_ionisation_energy_eV": 5.44, "bare_electron_affinity_eV": 3.64}, "film": {"formula": "Ca3SnO", "space_group": "Pm-3m", "lattice_lengths_A": [4.809, 4.809, 4.809], "face": "(110)", "cells_in_the_ending": 1, "outer_planes_before_relaxing": "Ca, CaSnO at 1.7 Å (the cut goes through a plane of Ca₂, and leaves it partly filled, with Ca)", "on_the_relaxed_bare_face": "each element's outermost atom lies at a depth of 0.0 Å for Ca, 1.4 Å for Sn and 1.4 Å for O", "note": "The lattice lengths are the unstrained crystal's, and the bare levels the strained film's.", "hse06_gap_eV": 0.24, "r2scan_rvv10_gap_without_spin_orbit_coupling_eV": 0.12, "spin_orbit_coupling_included": true, "bare_ionisation_energy_eV": 1.93, "bare_electron_affinity_eV": 1.69}, "fit": "3 cells of Ca₃SnO(110) on 8 of GaSe(0001), with [1-10] along [1-100], in 97.8 Å² and 201 atoms; the film is strained by +4.2% and −4.3% in the plane and −0.1% along its normal", "values": {"valence_offset_eV": 1.92, "conduction_offset_eV": 0.36, "work_of_separation_J_per_m2": 0.47, "shortest_distance_across_A": 3.04, "interface_dipole_eV": -1.58, "alignment": "a broken gap (type III), with the lower conduction edge in GaSe and the higher valence edge in Ca₃SnO"}, "standard_errors": {"valence_offset_eV": 0.2, "conduction_offset_eV": 0.2, "interface_dipole_eV": 0.2}, "definitions": {"valence_offset_eV": "The film's valence edge less the substrate's.", "conduction_offset_eV": "The film's conduction edge less the substrate's.", "work_of_separation_J_per_m2": "The energy to part the interface into two relaxed slabs, with the film still strained.", "shortest_distance_across_A": "The shortest distance between an atom of the substrate and one of the film.", "interface_dipole_eV": "How far joining raises the film's levels against the substrate's, from where a common vacuum level puts them.", "standard_errors": "Rough allowances for tied endings, a field in a slab, charge in r²SCAN's bands or a semimetal's gap on the k-mesh. They aren't statistical, and leave out the method's own error."}, "search": ["the learned potential PET-MAD, with D3's dispersion, relaxed 32 placings, and has a work of separation of 0.64 J/m² for this one", "GaSe ends, before relaxing and in one cell of its face, in Se, Ga at 1.2 Å", "Ca₃SnO ends, before relaxing and in one cell of its face, in Ca, CaSnO at 1.7 Å (the cut goes through a plane of Ca₂, and leaves it partly filled, with Ca)"], "other_endings": [], "bonding": "shortest distance across 3.04 Å (Ca–Se, the film's atom first); contacts within 1.17 times their covalent radii and 0.7 Å of both atoms' shortest: Ca–Se 7.2 per nm² at 3.04–3.36 Å", "structure": {"cell_A": [[0.0, 6.508, 0.0], [-15.03, 0.0, 0.0], [0.0, 0.0, 60.48]], "symbols": "Se Ga Ga Se Se Ga Ga Se Se Ga Ga Se Se Ga Ga Se Se Ga Ga Se Se Ga Ga Se Se Ga Ga Se Se Ga Ga Se Se Ga Ga Se Se Ga Ga Se Se Ga Ga Se Se Ga Ga Se Se Ga Ga Se Se Ga Ga Se Se Ga Ga Se Se Ga Ga Se Se Ga Ga Se Se Ga Ga Se Se Ga Ga Se Se Ga Ga Se Se Ga Ga Se Se Ga Ga Se Se Ga Ga Se Se Ga Ga Se Ca Ca Sn O Ca Ca Ca Sn O Ca Ca Ca Sn O Ca Ca Ca Sn O Ca Ca Ca Sn O Ca Ca Ca Sn O Ca Ca Ca Sn O Ca Ca Ca Sn O Ca Ca Ca Sn O Ca Ca Ca Sn O Ca Ca Ca Sn O Ca Ca Ca Sn O Ca Ca Ca Sn O Ca Ca Ca Sn O Ca Ca Ca Sn O Ca Ca Ca Sn O Ca Ca Ca Sn O Ca Ca Ca Sn O Ca Ca Ca Sn O Ca Ca Ca Sn O Ca Ca Ca Sn O Ca", "substrate_atoms": 96, "positions_from_the_learned_potential_A": [[-11.27, 2.17, 7.06], [-9.4, 1.09, 8.22], [-9.39, 1.08, 10.66], [-11.27, 2.17, 11.82], [-9.39, 1.08, 15.08], [-11.27, 2.17, 16.24], [-11.27, 2.17, 18.68], [-9.39, 1.08, 19.84], [-11.27, 2.17, 23.1], [-9.39, 1.09, 24.23], [-9.37, 1.05, 26.68], [-11.28, 2.18, 27.82], [-13.15, 5.43, 7.06], [-11.27, 4.34, 8.22], [-11.27, 4.34, 10.66], [-13.15, 5.42, 11.82], [-11.27, 4.34, 15.08], [-13.15, 5.42, 16.24], [-13.15, 5.42, 18.68], [-11.27, 4.34, 19.84], [-13.15, 5.42, 23.1], [-11.28, 4.34, 24.23], [-11.29, 4.4, 26.66], [-13.14, 5.42, 27.93], [-7.52, 2.17, 7.06], [-5.64, 1.09, 8.22], [-5.64, 1.08, 10.66], [-7.52, 2.17, 11.82], [-5.64, 1.08, 15.08], [-7.52, 2.17, 16.24], [-7.52, 2.17, 18.68], [-5.64, 1.08, 19.84], [-7.52, 2.17, 23.1], [-5.64, 1.09, 24.22], [-5.62, 1.08, 26.69], [-7.52, 2.16, 27.97], [-9.39, 5.43, 7.06], [-7.52, 4.34, 8.22], [-7.51, 4.34, 10.66], [-9.39, 5.42, 11.82], [-7.52, 4.34, 15.08], [-9.39, 5.42, 16.24], [-9.39, 5.42, 18.68], [-7.52, 4.34, 19.84], [-9.39, 5.42, 23.1], [-7.52, 4.34, 24.25], [-7.52, 4.33, 26.74], [-9.42, 5.41, 27.92], [-3.76, 2.17, 7.06], [-1.88, 1.09, 8.22], [-1.88, 1.08, 10.66], [-3.76, 2.17, 11.82], [-1.88, 1.08, 15.08], [-3.76, 2.17, 16.24], [-3.76, 2.17, 18.68], [-1.88, 1.08, 19.84], [-3.76, 2.17, 23.1], [-1.88, 1.08, 24.23], [-1.88, 1.05, 26.68], [-3.73, 2.16, 27.97], [-5.64, 5.43, 7.06], [-3.76, 4.34, 8.22], [-3.76, 4.34, 10.66], [-5.64, 5.42, 11.82], [-3.76, 4.34, 15.08], [-5.64, 5.42, 16.24], [-5.64, 5.42, 18.68], [-3.76, 4.34, 19.84], [-5.64, 5.42, 23.1], [-3.75, 4.34, 24.25], [-3.73, 4.33, 26.74], [-5.62, 5.4, 27.92], [-0.0, 2.17, 7.06], [-13.15, 1.09, 8.22], [-13.15, 1.08, 10.66], [0.0, 2.17, 11.82], [-13.15, 1.08, 15.08], [0.0, 2.17, 16.24], [0.0, 2.17, 18.68], [-13.15, 1.08, 19.84], [0.0, 2.17, 23.1], [-13.15, 1.08, 24.22], [-13.14, 1.02, 26.65], [-15.0, 2.19, 27.82], [-1.88, 5.43, 7.06], [-0.0, 4.34, 8.22], [-15.03, 4.34, 10.66], [-1.88, 5.42, 11.82], [0.0, 4.34, 15.08], [-1.88, 5.42, 16.24], [-1.88, 5.42, 18.68], [0.0, 4.34, 19.84], [-1.88, 5.42, 23.1], [-15.03, 4.34, 24.22], [-15.0, 4.4, 26.66], [-1.83, 5.41, 27.93], [-10.6, 0.74, 53.42], [-8.09, 2.78, 52.09], [-8.1, 6.03, 52.04], [-10.61, 2.52, 52.06], [-10.6, 4.4, 50.61], [-10.6, 1.14, 50.24], [-8.09, 5.89, 48.7], [-8.09, 2.68, 48.69], [-10.6, 5.91, 48.68], [-10.6, 1.03, 47.01], [-10.6, 4.28, 47.01], [-8.09, 2.65, 45.31], [-8.09, 5.91, 45.31], [-10.6, 2.65, 45.31], [-10.6, 4.28, 43.61], [-10.6, 1.03, 43.61], [-8.09, 5.91, 41.91], [-8.09, 2.65, 41.91], [-10.6, 5.91, 41.91], [-10.6, 1.03, 40.21], [-10.6, 4.28, 40.21], [-8.09, 2.65, 38.52], [-8.09, 5.91, 38.52], [-10.6, 2.65, 38.52], [-10.6, 4.28, 36.82], [-10.6, 1.03, 36.82], [-8.08, 5.9, 35.14], [-8.1, 2.68, 35.17], [-10.6, 5.92, 35.17], [-10.58, 1.16, 33.56], [-10.59, 4.4, 33.22], [-8.09, 2.84, 31.58], [-8.08, 6.08, 31.88], [-10.6, 2.55, 31.75], [-10.58, 0.7, 30.37], [-0.58, 0.74, 53.42], [-13.1, 2.78, 52.09], [-13.11, 6.03, 52.04], [-0.59, 2.52, 52.06], [-0.58, 4.4, 50.61], [-0.58, 1.14, 50.24], [-13.1, 5.89, 48.7], [-13.1, 2.68, 48.69], [-0.58, 5.91, 48.68], [-0.58, 1.03, 47.01], [-0.58, 4.28, 47.01], [-13.1, 2.65, 45.31], [-13.1, 5.91, 45.31], [-0.58, 2.65, 45.31], [-0.58, 4.28, 43.61], [-0.58, 1.03, 43.61], [-13.1, 5.91, 41.91], [-13.1, 2.65, 41.91], [-0.58, 5.91, 41.91], [-0.58, 1.03, 40.21], [-0.58, 4.28, 40.21], [-13.1, 2.65, 38.52], [-13.1, 5.91, 38.52], [-0.58, 2.65, 38.52], [-0.58, 4.28, 36.82], [-0.58, 1.03, 36.82], [-13.1, 5.89, 35.14], [-13.1, 2.68, 35.16], [-0.59, 5.92, 35.17], [-0.58, 1.16, 33.56], [-0.58, 4.4, 33.22], [-13.09, 2.82, 31.6], [-13.11, 6.07, 31.91], [-0.62, 2.55, 31.75], [-0.6, 0.7, 30.37], [-5.59, 0.74, 53.42], [-3.08, 2.78, 52.09], [-3.09, 6.03, 52.04], [-5.6, 2.52, 52.06], [-5.59, 4.4, 50.61], [-5.59, 1.14, 50.24], [-3.08, 5.89, 48.7], [-3.08, 2.68, 48.69], [-5.59, 5.91, 48.68], [-5.59, 1.03, 47.01], [-5.59, 4.28, 47.01], [-3.08, 2.65, 45.31], [-3.08, 5.91, 45.31], [-5.59, 2.65, 45.31], [-5.59, 4.28, 43.61], [-5.59, 1.03, 43.61], [-3.08, 5.91, 41.91], [-3.08, 2.65, 41.91], [-5.59, 5.91, 41.91], [-5.59, 1.03, 40.21], [-5.59, 4.28, 40.21], [-3.08, 2.65, 38.52], [-3.08, 5.91, 38.52], [-5.59, 2.65, 38.52], [-5.59, 4.28, 36.82], [-5.59, 1.03, 36.82], [-3.09, 5.9, 35.14], [-3.08, 2.68, 35.16], [-5.59, 5.92, 35.17], [-5.59, 1.17, 33.55], [-5.59, 4.41, 33.2], [-3.06, 2.84, 31.59], [-3.11, 6.08, 31.88], [-5.61, 2.58, 31.75], [-5.59, 0.81, 30.33]], "relaxed_positions_A": [[-11.27, 2.17, 7.06], [-9.4, 1.09, 8.22], [-9.39, 1.08, 10.66], [-11.27, 2.17, 11.82], [-9.39, 1.08, 15.08], [-11.27, 2.17, 16.24], [-11.27, 2.17, 18.68], [-9.39, 1.08, 19.84], [-11.27, 2.17, 23.1], [-9.39, 1.08, 24.24], [-9.36, 1.06, 26.68], [-11.28, 2.18, 27.8], [-13.15, 5.43, 7.06], [-11.27, 4.34, 8.22], [-11.27, 4.34, 10.66], [-13.15, 5.42, 11.82], [-11.27, 4.34, 15.08], [-13.15, 5.42, 16.24], [-13.15, 5.42, 18.68], [-11.27, 4.34, 19.84], [-13.15, 5.42, 23.1], [-11.28, 4.34, 24.24], [-11.29, 4.4, 26.66], [-13.15, 5.41, 27.92], [-7.52, 2.17, 7.06], [-5.64, 1.09, 8.22], [-5.64, 1.08, 10.66], [-7.52, 2.17, 11.82], [-5.64, 1.08, 15.08], [-7.52, 2.17, 16.24], [-7.52, 2.17, 18.68], [-5.64, 1.08, 19.84], [-7.52, 2.17, 23.1], [-5.64, 1.09, 24.24], [-5.63, 1.12, 26.68], [-7.52, 2.19, 27.96], [-9.39, 5.43, 7.06], [-7.52, 4.34, 8.22], [-7.51, 4.34, 10.66], [-9.39, 5.42, 11.82], [-7.52, 4.34, 15.08], [-9.39, 5.42, 16.24], [-9.39, 5.42, 18.68], [-7.52, 4.34, 19.84], [-9.39, 5.42, 23.1], [-7.52, 4.34, 24.26], [-7.52, 4.35, 26.72], [-9.43, 5.43, 27.9], [-3.76, 2.17, 7.06], [-1.88, 1.09, 8.22], [-1.88, 1.08, 10.66], [-3.76, 2.17, 11.82], [-1.88, 1.08, 15.08], [-3.76, 2.17, 16.24], [-3.76, 2.17, 18.68], [-1.88, 1.08, 19.84], [-3.76, 2.17, 23.1], [-1.88, 1.08, 24.24], [-1.9, 1.06, 26.68], [-3.74, 2.19, 27.95], [-5.64, 5.43, 7.06], [-3.76, 4.34, 8.22], [-3.76, 4.34, 10.66], [-5.64, 5.42, 11.82], [-3.76, 4.34, 15.08], [-5.64, 5.42, 16.24], [-5.64, 5.42, 18.68], [-3.76, 4.34, 19.84], [-5.64, 5.42, 23.1], [-3.75, 4.34, 24.26], [-3.74, 4.35, 26.72], [-5.63, 5.45, 27.86], [-0.0, 2.17, 7.06], [-13.15, 1.09, 8.22], [-13.15, 1.08, 10.66], [0.0, 2.17, 11.82], [-13.15, 1.08, 15.08], [0.0, 2.17, 16.24], [0.0, 2.17, 18.68], [-13.15, 1.08, 19.84], [0.0, 2.17, 23.1], [-13.15, 1.08, 24.23], [-13.14, 1.01, 26.66], [-15.01, 2.18, 27.79], [-1.88, 5.43, 7.06], [-0.0, 4.34, 8.22], [-15.03, 4.34, 10.66], [-1.88, 5.42, 11.82], [0.0, 4.34, 15.08], [-1.88, 5.42, 16.24], [-1.88, 5.42, 18.68], [0.0, 4.34, 19.84], [-1.88, 5.42, 23.1], [-15.03, 4.34, 24.24], [-15.01, 4.41, 26.65], [-1.84, 5.43, 27.91], [-10.61, 0.73, 53.39], [-8.1, 2.77, 52.06], [-8.1, 6.02, 52.02], [-10.61, 2.51, 52.03], [-10.6, 4.39, 50.59], [-10.6, 1.13, 50.21], [-8.09, 5.88, 48.67], [-8.1, 2.67, 48.66], [-10.6, 5.9, 48.65], [-10.6, 1.02, 46.98], [-10.6, 4.27, 46.98], [-8.09, 2.64, 45.28], [-8.09, 5.9, 45.28], [-10.6, 2.64, 45.28], [-10.6, 4.27, 43.58], [-10.6, 1.02, 43.58], [-8.09, 5.9, 41.89], [-8.09, 2.64, 41.89], [-10.6, 5.9, 41.89], [-10.6, 1.02, 40.19], [-10.6, 4.27, 40.19], [-8.09, 2.64, 38.49], [-8.09, 5.9, 38.49], [-10.6, 2.64, 38.49], [-10.6, 4.27, 36.79], [-10.6, 1.02, 36.79], [-8.09, 5.89, 35.1], [-8.09, 2.67, 35.13], [-10.6, 5.9, 35.13], [-10.59, 1.13, 33.54], [-10.59, 4.37, 33.19], [-8.08, 2.79, 31.63], [-8.07, 6.04, 31.84], [-10.59, 2.51, 31.75], [-10.57, 0.69, 30.35], [-0.59, 0.73, 53.39], [-13.11, 2.77, 52.06], [-13.11, 6.02, 52.02], [-0.59, 2.51, 52.03], [-0.58, 4.39, 50.59], [-0.58, 1.13, 50.21], [-13.1, 5.88, 48.67], [-13.11, 2.67, 48.66], [-0.58, 5.9, 48.65], [-0.58, 1.02, 46.98], [-0.58, 4.27, 46.98], [-13.1, 2.64, 45.28], [-13.1, 5.9, 45.28], [-0.58, 2.64, 45.28], [-0.58, 4.27, 43.58], [-0.58, 1.02, 43.58], [-13.1, 5.9, 41.89], [-13.1, 2.64, 41.89], [-0.58, 5.9, 41.89], [-0.58, 1.02, 40.19], [-0.58, 4.27, 40.19], [-13.1, 2.64, 38.49], [-13.1, 5.9, 38.49], [-0.58, 2.64, 38.49], [-0.58, 4.27, 36.79], [-0.58, 1.02, 36.79], [-13.1, 5.89, 35.1], [-13.1, 2.67, 35.12], [-0.58, 5.9, 35.13], [-0.59, 1.13, 33.54], [-0.58, 4.37, 33.19], [-13.09, 2.77, 31.63], [-13.1, 6.04, 31.83], [-0.6, 2.51, 31.75], [-0.61, 0.69, 30.35], [-5.6, 0.73, 53.39], [-3.09, 2.77, 52.06], [-3.09, 6.02, 52.02], [-5.6, 2.51, 52.03], [-5.59, 4.39, 50.59], [-5.59, 1.13, 50.21], [-3.08, 5.88, 48.67], [-3.09, 2.67, 48.66], [-5.59, 5.9, 48.65], [-5.59, 1.02, 46.98], [-5.59, 4.27, 46.98], [-3.08, 2.64, 45.28], [-3.08, 5.9, 45.28], [-5.59, 2.64, 45.28], [-5.59, 4.27, 43.58], [-5.59, 1.02, 43.58], [-3.08, 5.9, 41.89], [-3.08, 2.64, 41.89], [-5.59, 5.9, 41.89], [-5.59, 1.02, 40.19], [-5.59, 4.27, 40.19], [-3.08, 2.64, 38.49], [-3.08, 5.9, 38.49], [-5.59, 2.64, 38.49], [-5.59, 4.27, 36.79], [-5.59, 1.02, 36.79], [-3.09, 5.89, 35.1], [-3.09, 2.67, 35.13], [-5.59, 5.9, 35.14], [-5.59, 1.13, 33.53], [-5.59, 4.38, 33.19], [-3.08, 2.79, 31.63], [-3.11, 6.04, 31.84], [-5.6, 2.54, 31.75], [-5.59, 0.77, 30.32]], "largest_force_eV_per_A": 0.018}, "notes_on_the_results": {"warnings": ["Ca₃SnO's bare levels, and so the dipole, are those of its partly filled plane, and may be far from a real surface's. So may the line-up, where the crystals hardly bond.", "r²SCAN all but closes Ca₃SnO's gap, so its edges are less sure.", "In r²SCAN's narrower gaps the two crystals' bands overlap, so charge that passes between them may make the offsets too small."]}, "run_times": ["structure search with the learned potential PET-MAD and D3 (201 atoms): 270 s on 16 vCPUs (AMD EPYC).", "r²SCAN+rVV10 potentials and edges of a bulk crystal in our DFT code, 2 runs (5 to 8 atoms): 4 to 7 s each on 16 vCPUs (AMD EPYC, Intel Xeon).", "HSE06 band edges of a bulk crystal in our DFT code, 2 runs (5 to 8 atoms): 7 to 8 s each on 16 vCPUs (AMD EPYC).", "r²SCAN+rVV10 relaxation of a slab in our DFT code (201 atoms): 711 s on 60 vCPUs (AMD EPYC).", "r²SCAN+rVV10 single point of a slab in our DFT code (201 atoms): 230 s on 60 vCPUs (AMD EPYC).", "r²SCAN+rVV10 relaxation of a slab in our DFT code, 2 runs (96 to 105 atoms): 97 to 276 s each on 16 vCPUs (AMD EPYC).", "r²SCAN+rVV10 single point of a slab in our DFT code, 2 runs (96 to 105 atoms): 54 to 132 s each on 16 vCPUs (AMD EPYC)."]}